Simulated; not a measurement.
{"series": "Thermal ALD from Rh(MeCp)(chd) and N2H4", "what_changes": "the film or its face", "about": "These values are gathered from the members' own records, and the series may have further members that aren't given here. A pair of members is compared in the methods that have both. The methods disagree on it if two put it in opposite orders, each by more than any stated margin, and it's otherwise too close to tell if one is within that margin. Signs are counted likewise. A percentage is null where the mean size is within the margin. Agreement between methods doesn't show that they're right.", "quantities": [{"quantity": "the lowest temperature at which the film grows, limited or not, in K", "methods_and_checks": ["Our own mean-field simulations of thermal ALD on one face of the film, every 25 °C from 50 to 650 °C, with rate constants from plane-wave DFT: rev-vdW-DF2's structures and vibrations, and each functional's single points. Doses are 10 Pa of the precursor for 2 s and 100 Pa of each co-reactant for 10 s. optB88-vdW is close kin to rev-vdW-DF2, and RPBE has no dispersion, which can give a molecule a false barrier to landing. The model has only the film's own surface and buries free carbon only where a quantity says so, so it can miss the decomposition that ends a real window. It assumes that by-products never return, so that an uphill cycle can run, that a dose of Si or B limits itself, and that just one layer of a compound film can react in a cycle, and mixes freely. It also assumes that H and a co-reactant's own species don't crowd the precursor's, though in DFT's layers they do. Many windows rest on that, so a note gives rev-vdW-DF2's value with shared crowding where it differs. Each cycle has its own list of steps, whose choice can change a carbon-bearing precursor's growth hundreds of times, and decide whether there is any. A full layer can jam, since a step's products need their whole size in it, which can give a false lack of growth. Growth can be very sensitive to those sizes: making one residue 7% smaller cut one cycle's a hundredfold, and giving fragments that differ only in H their own sizes, in place of one, moved some onsets by over 200 K, in several functionals alike. Growth counts as the film's where it's near its composition, the precursor doesn't go on depositing with its residues, and no one foreign solid stays favoured, with over one atom a nm² of its foreign elements on the face, through all the doses (in unlimited growth, the precursor's) of the last cycle, or of most of the last ones where they swing. One usually is after some dose, so a real film may be impure. Growth doesn't count as self-limited where a longer dose of the precursor, or of a co-reactant with Al or Zn, was found to raise the deposit steeply, to several layers. All four functionals put every checked deposition from a halide, a carbonyl or RuO4 too far uphill, by about half of its enthalpy's mean size, so a lack of growth, or etching, may be false even where they agree. This model missed our pass mark against published processes (70% of each outcome right, and temperatures within 50 K, better than guessing their median and 75% in order). So did an earlier version, whose cases guided its changes. It ran at its own doses, on flat faces, and is fitted to no case, but wasn't built blind to any. Growth counted, self-limited or not, at any temperature that the paper tried, unless one foreign solid stayed favoured. The figures are rev-vdW-DF2's. Its new cases are too few for a pass. Of 6 processes that grew the metal, it grew it in 3, but all of those are just old cases with one more dose. In 6 that grew an oxide or a nitride, it grew no metal, but nothing else either. For 7 precursors, its temperatures of decomposition were a mean 219 K from the published ones (42% of the absolute temperature; +162 K with its sign), or 120 K (23%; +40 K) if their carbon can become graphite, against 85 K for guessing their median. Many of the published ones are only upper bounds, and one is disputed. On the old cases, which are no test of the changes, it grew the metal in 19 of the 24 that did (RPBE in 4, and rev-vdW-DF2 in 2 if every adsorbate crowds every other), and wrongly in 3 of the 11 that didn't. It was off by 78 K (16%; +58 K) in 18 lowest reported temperatures of growth, against 47 K for guessing, and by 267 K (50%; +255 K) in 8 of decomposition, or 126 K (24%; +37 K) with graphite, against 86 K. Temperatures outside 50 to 650 °C count as those ends, and without graphite 9 of the 15 precursors didn't decompose below 650 °C. Most of the processes that grew the metal burn the ligands of Ru, Rh or Ir, and none confirms the model's growth from a chloride, or of a silicide or an aluminide. The model also missed our pass mark on published processes for Co, Cu, Ni, Pt, W and four nitrides, with no silicide or aluminide among them. They were listed beforehand, but the model was then changed after runs on closely related cycles, and a few weren't calculated. In rev-vdW-DF2 it grew the metal in 13 of 15 that did (7 if every adsorbate crowds every other, and 4 in RPBE), though two of those were only a Cu precursor's own decomposition. The count stayed at 13 until more of nitrogen's steps were added, which made it 14, but that came after these results had been seen, so the gain is no test. It grew the metal in just 2 of 12 more that had been set aside as poorer tests. It grew a conducting nitride in 2 of 10 that did, and only from 450 °C. Of 28 that gave an oxide, another nitride or nothing, it wrongly grew the conductor in 11 (4 with that crowding), and nothing in 14. With O₂ or O₃ as the only co-reactant, all 12 processes of Co, Cu, Ni and W really gave oxides, but it gave the metal in 7. It was off by a mean 122 K (23% of the absolute temperature; +89 K with its sign) in 11 lowest reported temperatures of growth, most of all on the nitrides, against 79 K for guessing their median. In 11 temperatures of decomposition, many only bounds and none on Cu or Ni, it was off by 264 K (51%; +264 K), or 135 K (26%; +84 K) with graphite, against 66 K. Those figures count as 650 °C the 2 that didn't grow below that, and the 7 that didn't decompose (1 with graphite)."], "members": [{"member": "Rh(100)", "note": "None up to 923 K in RPBE. With shared crowding, 748 K. The cycles already deposit from 698 K in r²SCAN+rVV10 (solid C) and 673 K in optB88-vdW (solid C), and only the favouring of that solid keeps this from counting. How much of it would form wasn't calculated. At 400 °C, in most or all of the last cycles, rev-vdW-DF2 favours solid C after Rh(MeCp)(chd), by 0.65 eV an atom. The model keeps such atoms on top, for another dose to remove, so a real film may be less pure, or that solid. The precursor's carbon has no sink in the model's main runs, so any that stays shuts the face, and limits the growth by assumption. A lack of deposition by the precursor alone, or a window's upper end, is therefore no sign that it's stable. In the other limit, if its carbon can also become graphite with no barrier, which may be too easy, the precursor alone first goes on depositing at 275 °C in rev-vdW-DF2. Only bare C atoms and chains become graphite, so any other fragments can jam the face, and delay that by over 100 K. At 375 to 400 °C in rev-vdW-DF2; 400 to 425 °C in optB88-vdW the cycles don't settle, but swing, and their mean is given. Such swings need the model's uniform layer, and may not be real.", "rev-vdW-DF2": 648.0, "r²SCAN+rVV10": 723.0, "optB88-vdW": 698.0}, {"member": "Rh(111)", "note": "None up to 923 K in RPBE. With shared crowding, 798 K. The cycles already deposit from 598 K in optB88-vdW (solid C), and only the favouring of that solid keeps this from counting. How much of it would form wasn't calculated. At 375 °C rev-vdW-DF2 favours solid C after Rh(MeCp)(chd), by 0.92 eV an atom. The model keeps such atoms on top, for another dose to remove, so a real film may be less pure, or that solid. The precursor's carbon has no sink in the model's main runs, so any that stays shuts the face, and limits the growth by assumption. A lack of deposition by the precursor alone, or a window's upper end, is therefore no sign that it's stable. In the other limit, if its carbon can also become graphite with no barrier, which may be too easy, the precursor alone first goes on depositing at 375 °C in rev-vdW-DF2. Only bare C atoms and chains become graphite, so any other fragments can jam the face, and delay that by over 100 K.", "rev-vdW-DF2": 598.0, "r²SCAN+rVV10": 623.0, "optB88-vdW": 623.0}, {"member": "Rh(211)", "note": "With shared crowding, 748 K. The cycles already deposit from 323 K in rev-vdW-DF2 (solid C), 598 K in r²SCAN+rVV10 (solid C) and 323 K in optB88-vdW (solid C), and only the favouring of that solid keeps this from counting. How much of it would form wasn't calculated. At 375 °C rev-vdW-DF2 favours solid C after Rh(MeCp)(chd), by 0.83 eV an atom. The model keeps such atoms on top, for another dose to remove, so a real film may be less pure, or that solid. At 475 °C in optB88-vdW the deposit rises in step with the precursor's dose, though the precursor alone deposits almost nothing. That run has only the shared steps, and may crowd the precursor's own O, N or Si differently, so either result may be false. In the model all sites are alike, and each fragment and top has the best place that was found, so on this face every site can act as the step's edge, and the terraces have no paths of their own. As the precursor lands, a ligand already lets go of much of its hold on the metal, so its binding includes that, and its first barriers aren't those of the whole molecule. Whether a search finds such a form is partly chance, and can make similar precursors' binding differ by over 2 eV. The precursor's carbon has no sink in the model's main runs, so any that stays shuts the face, and limits the growth by assumption. A lack of deposition by the precursor alone, or a window's upper end, is therefore no sign that it's stable. In the other limit, if its carbon can also become graphite with no barrier, which may be too easy, the precursor alone first goes on depositing at 100 °C in rev-vdW-DF2. Only bare C atoms and chains become graphite, so any other fragments can jam the face, and delay that by over 100 K. Growth counts as self-limited at 300 to 600 °C in rev-vdW-DF2; 125, 275 and 500 to 550 °C in optB88-vdW, though it's unlimited at a lower temperature. Only thresholds tell the two apart, so it may still rise in step with the dose. ", "rev-vdW-DF2": 623.0, "r²SCAN+rVV10": 648.0, "optB88-vdW": 723.0, "RPBE": 898.0}], "agreement": {"margin": 25.0, "all methods but RPBE": {"on_each_member's_sign": {"agree": 3, "disagree": 0}, "on_each_pair's_order": {"agree": 1, "disagree": 0, "too_close_to_tell": 2}}, "all methods": {"on_each_member's_sign": {"agree": 3, "disagree": 0}, "on_each_pair's_order": {"agree": 1, "disagree": 0, "too_close_to_tell": 2}}, "r²SCAN+rVV10 against rev-vdW-DF2": {"on_each_member's_sign": {"agree": 3, "disagree": 0}, "on_each_pair's_order": {"agree": 1, "disagree": 0, "too_close_to_tell": 2}, "mean_difference": 41.7, "mean_absolute_difference_as_percent_of_the_mean_size": 6.7, "mean_absolute_difference_in_changes_between_members_as_percent_of_their_mean_size": 100.0}, "optB88-vdW against rev-vdW-DF2": {"on_each_member's_sign": {"agree": 3, "disagree": 0}, "on_each_pair's_order": {"agree": 1, "disagree": 0, "too_close_to_tell": 2}, "mean_difference": 58.3, "mean_absolute_difference_as_percent_of_the_mean_size": 9.4, "mean_absolute_difference_in_changes_between_members_as_percent_of_their_mean_size": 150.0}}}, {"quantity": "the lowest temperature at which the precursor by itself goes on depositing its metal, or a carbide, nitride, oxide or phosphide of it, in K", "methods_and_checks": ["Our own mean-field simulations of thermal ALD on one face of the film, every 25 °C from 50 to 650 °C, with rate constants from plane-wave DFT: rev-vdW-DF2's structures and vibrations, and each functional's single points. Doses are 10 Pa of the precursor for 2 s and 100 Pa of each co-reactant for 10 s. optB88-vdW is close kin to rev-vdW-DF2, and RPBE has no dispersion, which can give a molecule a false barrier to landing. The model has only the film's own surface and buries free carbon only where a quantity says so, so it can miss the decomposition that ends a real window. It assumes that by-products never return, so that an uphill cycle can run, that a dose of Si or B limits itself, and that just one layer of a compound film can react in a cycle, and mixes freely. It also assumes that H and a co-reactant's own species don't crowd the precursor's, though in DFT's layers they do. Many windows rest on that, so a note gives rev-vdW-DF2's value with shared crowding where it differs. Each cycle has its own list of steps, whose choice can change a carbon-bearing precursor's growth hundreds of times, and decide whether there is any. A full layer can jam, since a step's products need their whole size in it, which can give a false lack of growth. Growth can be very sensitive to those sizes: making one residue 7% smaller cut one cycle's a hundredfold, and giving fragments that differ only in H their own sizes, in place of one, moved some onsets by over 200 K, in several functionals alike. Growth counts as the film's where it's near its composition, the precursor doesn't go on depositing with its residues, and no one foreign solid stays favoured, with over one atom a nm² of its foreign elements on the face, through all the doses (in unlimited growth, the precursor's) of the last cycle, or of most of the last ones where they swing. One usually is after some dose, so a real film may be impure. Growth doesn't count as self-limited where a longer dose of the precursor, or of a co-reactant with Al or Zn, was found to raise the deposit steeply, to several layers. All four functionals put every checked deposition from a halide, a carbonyl or RuO4 too far uphill, by about half of its enthalpy's mean size, so a lack of growth, or etching, may be false even where they agree. This model missed our pass mark against published processes (70% of each outcome right, and temperatures within 50 K, better than guessing their median and 75% in order). So did an earlier version, whose cases guided its changes. It ran at its own doses, on flat faces, and is fitted to no case, but wasn't built blind to any. Growth counted, self-limited or not, at any temperature that the paper tried, unless one foreign solid stayed favoured. The figures are rev-vdW-DF2's. Its new cases are too few for a pass. Of 6 processes that grew the metal, it grew it in 3, but all of those are just old cases with one more dose. In 6 that grew an oxide or a nitride, it grew no metal, but nothing else either. For 7 precursors, its temperatures of decomposition were a mean 219 K from the published ones (42% of the absolute temperature; +162 K with its sign), or 120 K (23%; +40 K) if their carbon can become graphite, against 85 K for guessing their median. Many of the published ones are only upper bounds, and one is disputed. On the old cases, which are no test of the changes, it grew the metal in 19 of the 24 that did (RPBE in 4, and rev-vdW-DF2 in 2 if every adsorbate crowds every other), and wrongly in 3 of the 11 that didn't. It was off by 78 K (16%; +58 K) in 18 lowest reported temperatures of growth, against 47 K for guessing, and by 267 K (50%; +255 K) in 8 of decomposition, or 126 K (24%; +37 K) with graphite, against 86 K. Temperatures outside 50 to 650 °C count as those ends, and without graphite 9 of the 15 precursors didn't decompose below 650 °C. Most of the processes that grew the metal burn the ligands of Ru, Rh or Ir, and none confirms the model's growth from a chloride, or of a silicide or an aluminide. The model also missed our pass mark on published processes for Co, Cu, Ni, Pt, W and four nitrides, with no silicide or aluminide among them. They were listed beforehand, but the model was then changed after runs on closely related cycles, and a few weren't calculated. In rev-vdW-DF2 it grew the metal in 13 of 15 that did (7 if every adsorbate crowds every other, and 4 in RPBE), though two of those were only a Cu precursor's own decomposition. The count stayed at 13 until more of nitrogen's steps were added, which made it 14, but that came after these results had been seen, so the gain is no test. It grew the metal in just 2 of 12 more that had been set aside as poorer tests. It grew a conducting nitride in 2 of 10 that did, and only from 450 °C. Of 28 that gave an oxide, another nitride or nothing, it wrongly grew the conductor in 11 (4 with that crowding), and nothing in 14. With O₂ or O₃ as the only co-reactant, all 12 processes of Co, Cu, Ni and W really gave oxides, but it gave the metal in 7. It was off by a mean 122 K (23% of the absolute temperature; +89 K with its sign) in 11 lowest reported temperatures of growth, most of all on the nitrides, against 79 K for guessing their median. In 11 temperatures of decomposition, many only bounds and none on Cu or Ni, it was off by 264 K (51%; +264 K), or 135 K (26%; +84 K) with graphite, against 66 K. Those figures count as 650 °C the 2 that didn't grow below that, and the 7 that didn't decompose (1 with graphite)."], "members": [{"member": "Rh(100)", "note": "No temperature can be given in rev-vdW-DF2, r²SCAN+rVV10, optB88-vdW and RPBE. The precursor's carbon has no sink in the model's main runs, so any that stays shuts the face, and limits the growth by assumption. A lack of deposition by the precursor alone, or a window's upper end, is therefore no sign that it's stable. In the other limit, if its carbon can also become graphite with no barrier, which may be too easy, the precursor alone first goes on depositing at 275 °C in rev-vdW-DF2. Only bare C atoms and chains become graphite, so any other fragments can jam the face, and delay that by over 100 K."}, {"member": "Rh(111)", "note": "No temperature can be given in rev-vdW-DF2, r²SCAN+rVV10 and RPBE. The precursor's carbon has no sink in the model's main runs, so any that stays shuts the face, and limits the growth by assumption. A lack of deposition by the precursor alone, or a window's upper end, is therefore no sign that it's stable. In the other limit, if its carbon can also become graphite with no barrier, which may be too easy, the precursor alone first goes on depositing at 375 °C in rev-vdW-DF2. Only bare C atoms and chains become graphite, so any other fragments can jam the face, and delay that by over 100 K.", "optB88-vdW": 848.0}, {"member": "Rh(211)", "note": "No temperature can be given in r²SCAN+rVV10 and RPBE. Perhaps lower in optB88-vdW. With shared crowding, 323 K. At 475 °C in optB88-vdW the deposit rises in step with the precursor's dose, though the precursor alone deposits almost nothing. That run has only the shared steps, and may crowd the precursor's own O, N or Si differently, so either result may be false. In the model all sites are alike, and each fragment and top has the best place that was found, so on this face every site can act as the step's edge, and the terraces have no paths of their own. As the precursor lands, a ligand already lets go of much of its hold on the metal, so its binding includes that, and its first barriers aren't those of the whole molecule. Whether a search finds such a form is partly chance, and can make similar precursors' binding differ by over 2 eV. The precursor's carbon has no sink in the model's main runs, so any that stays shuts the face, and limits the growth by assumption. A lack of deposition by the precursor alone, or a window's upper end, is therefore no sign that it's stable. In the other limit, if its carbon can also become graphite with no barrier, which may be too easy, the precursor alone first goes on depositing at 100 °C in rev-vdW-DF2. Only bare C atoms and chains become graphite, so any other fragments can jam the face, and delay that by over 100 K.", "rev-vdW-DF2": 448.0, "optB88-vdW": 323.0}]}, {"quantity": "the lowest temperature at which one dose of the precursor by itself leaves a C atom a nm² in broken ligands, in K", "methods_and_checks": ["Our own mean-field simulations of thermal ALD on one face of the film, every 25 °C from 50 to 650 °C, with rate constants from plane-wave DFT: rev-vdW-DF2's structures and vibrations, and each functional's single points. Doses are 10 Pa of the precursor for 2 s and 100 Pa of each co-reactant for 10 s. optB88-vdW is close kin to rev-vdW-DF2, and RPBE has no dispersion, which can give a molecule a false barrier to landing. The model has only the film's own surface and buries free carbon only where a quantity says so, so it can miss the decomposition that ends a real window. It assumes that by-products never return, so that an uphill cycle can run, that a dose of Si or B limits itself, and that just one layer of a compound film can react in a cycle, and mixes freely. It also assumes that H and a co-reactant's own species don't crowd the precursor's, though in DFT's layers they do. Many windows rest on that, so a note gives rev-vdW-DF2's value with shared crowding where it differs. Each cycle has its own list of steps, whose choice can change a carbon-bearing precursor's growth hundreds of times, and decide whether there is any. A full layer can jam, since a step's products need their whole size in it, which can give a false lack of growth. Growth can be very sensitive to those sizes: making one residue 7% smaller cut one cycle's a hundredfold, and giving fragments that differ only in H their own sizes, in place of one, moved some onsets by over 200 K, in several functionals alike. Growth counts as the film's where it's near its composition, the precursor doesn't go on depositing with its residues, and no one foreign solid stays favoured, with over one atom a nm² of its foreign elements on the face, through all the doses (in unlimited growth, the precursor's) of the last cycle, or of most of the last ones where they swing. One usually is after some dose, so a real film may be impure. Growth doesn't count as self-limited where a longer dose of the precursor, or of a co-reactant with Al or Zn, was found to raise the deposit steeply, to several layers. All four functionals put every checked deposition from a halide, a carbonyl or RuO4 too far uphill, by about half of its enthalpy's mean size, so a lack of growth, or etching, may be false even where they agree. This model missed our pass mark against published processes (70% of each outcome right, and temperatures within 50 K, better than guessing their median and 75% in order). So did an earlier version, whose cases guided its changes. It ran at its own doses, on flat faces, and is fitted to no case, but wasn't built blind to any. Growth counted, self-limited or not, at any temperature that the paper tried, unless one foreign solid stayed favoured. The figures are rev-vdW-DF2's. Its new cases are too few for a pass. Of 6 processes that grew the metal, it grew it in 3, but all of those are just old cases with one more dose. In 6 that grew an oxide or a nitride, it grew no metal, but nothing else either. For 7 precursors, its temperatures of decomposition were a mean 219 K from the published ones (42% of the absolute temperature; +162 K with its sign), or 120 K (23%; +40 K) if their carbon can become graphite, against 85 K for guessing their median. Many of the published ones are only upper bounds, and one is disputed. On the old cases, which are no test of the changes, it grew the metal in 19 of the 24 that did (RPBE in 4, and rev-vdW-DF2 in 2 if every adsorbate crowds every other), and wrongly in 3 of the 11 that didn't. It was off by 78 K (16%; +58 K) in 18 lowest reported temperatures of growth, against 47 K for guessing, and by 267 K (50%; +255 K) in 8 of decomposition, or 126 K (24%; +37 K) with graphite, against 86 K. Temperatures outside 50 to 650 °C count as those ends, and without graphite 9 of the 15 precursors didn't decompose below 650 °C. Most of the processes that grew the metal burn the ligands of Ru, Rh or Ir, and none confirms the model's growth from a chloride, or of a silicide or an aluminide. The model also missed our pass mark on published processes for Co, Cu, Ni, Pt, W and four nitrides, with no silicide or aluminide among them. They were listed beforehand, but the model was then changed after runs on closely related cycles, and a few weren't calculated. In rev-vdW-DF2 it grew the metal in 13 of 15 that did (7 if every adsorbate crowds every other, and 4 in RPBE), though two of those were only a Cu precursor's own decomposition. The count stayed at 13 until more of nitrogen's steps were added, which made it 14, but that came after these results had been seen, so the gain is no test. It grew the metal in just 2 of 12 more that had been set aside as poorer tests. It grew a conducting nitride in 2 of 10 that did, and only from 450 °C. Of 28 that gave an oxide, another nitride or nothing, it wrongly grew the conductor in 11 (4 with that crowding), and nothing in 14. With O₂ or O₃ as the only co-reactant, all 12 processes of Co, Cu, Ni and W really gave oxides, but it gave the metal in 7. It was off by a mean 122 K (23% of the absolute temperature; +89 K with its sign) in 11 lowest reported temperatures of growth, most of all on the nitrides, against 79 K for guessing their median. In 11 temperatures of decomposition, many only bounds and none on Cu or Ni, it was off by 264 K (51%; +264 K), or 135 K (26%; +84 K) with graphite, against 66 K. Those figures count as 650 °C the 2 that didn't grow below that, and the 7 that didn't decompose (1 with graphite)."], "members": [{"member": "Rh(100)", "note": "None up to 923 K in RPBE. Perhaps lower in rev-vdW-DF2, r²SCAN+rVV10 and optB88-vdW. The precursor's carbon has no sink in the model's main runs, so any that stays shuts the face, and limits the growth by assumption. A lack of deposition by the precursor alone, or a window's upper end, is therefore no sign that it's stable. In the other limit, if its carbon can also become graphite with no barrier, which may be too easy, the precursor alone first goes on depositing at 275 °C in rev-vdW-DF2. Only bare C atoms and chains become graphite, so any other fragments can jam the face, and delay that by over 100 K.", "rev-vdW-DF2": 323.0, "r²SCAN+rVV10": 323.0, "optB88-vdW": 323.0}, {"member": "Rh(111)", "note": "None up to 923 K in RPBE. Perhaps lower in rev-vdW-DF2, r²SCAN+rVV10 and optB88-vdW. The precursor's carbon has no sink in the model's main runs, so any that stays shuts the face, and limits the growth by assumption. A lack of deposition by the precursor alone, or a window's upper end, is therefore no sign that it's stable. In the other limit, if its carbon can also become graphite with no barrier, which may be too easy, the precursor alone first goes on depositing at 375 °C in rev-vdW-DF2. Only bare C atoms and chains become graphite, so any other fragments can jam the face, and delay that by over 100 K.", "rev-vdW-DF2": 323.0, "r²SCAN+rVV10": 323.0, "optB88-vdW": 323.0}, {"member": "Rh(211)", "note": "Perhaps lower in rev-vdW-DF2, r²SCAN+rVV10, optB88-vdW and RPBE. At 475 °C in optB88-vdW the deposit rises in step with the precursor's dose, though the precursor alone deposits almost nothing. That run has only the shared steps, and may crowd the precursor's own O, N or Si differently, so either result may be false. In the model all sites are alike, and each fragment and top has the best place that was found, so on this face every site can act as the step's edge, and the terraces have no paths of their own. As the precursor lands, a ligand already lets go of much of its hold on the metal, so its binding includes that, and its first barriers aren't those of the whole molecule. Whether a search finds such a form is partly chance, and can make similar precursors' binding differ by over 2 eV. The precursor's carbon has no sink in the model's main runs, so any that stays shuts the face, and limits the growth by assumption. A lack of deposition by the precursor alone, or a window's upper end, is therefore no sign that it's stable. In the other limit, if its carbon can also become graphite with no barrier, which may be too easy, the precursor alone first goes on depositing at 100 °C in rev-vdW-DF2. Only bare C atoms and chains become graphite, so any other fragments can jam the face, and delay that by over 100 K.", "rev-vdW-DF2": 323.0, "r²SCAN+rVV10": 323.0, "optB88-vdW": 323.0, "RPBE": 323.0}], "agreement": {"margin": 25.0, "all methods but RPBE": {"on_each_member's_sign": {"agree": 3, "disagree": 0}, "on_each_pair's_order": {"agree": 0, "disagree": 0, "too_close_to_tell": 3}}, "all methods": {"on_each_member's_sign": {"agree": 3, "disagree": 0}, "on_each_pair's_order": {"agree": 0, "disagree": 0, "too_close_to_tell": 3}}, "r²SCAN+rVV10 against rev-vdW-DF2": {"on_each_member's_sign": {"agree": 3, "disagree": 0}, "on_each_pair's_order": {"agree": 0, "disagree": 0, "too_close_to_tell": 3}, "mean_difference": 0.0, "mean_absolute_difference_as_percent_of_the_mean_size": 0.0, "mean_absolute_difference_in_changes_between_members_as_percent_of_their_mean_size": null}, "optB88-vdW against rev-vdW-DF2": {"on_each_member's_sign": {"agree": 3, "disagree": 0}, "on_each_pair's_order": {"agree": 0, "disagree": 0, "too_close_to_tell": 3}, "mean_difference": 0.0, "mean_absolute_difference_as_percent_of_the_mean_size": 0.0, "mean_absolute_difference_in_changes_between_members_as_percent_of_their_mean_size": null}}}, {"quantity": "the lowest temperature at which the precursor by itself goes on depositing if its carbon can also become graphite with no barrier, in K", "methods_and_checks": ["Our own mean-field simulations of thermal ALD on one face of the film, every 25 °C from 50 to 650 °C, with rate constants from plane-wave DFT: rev-vdW-DF2's structures and vibrations, and each functional's single points. Doses are 10 Pa of the precursor for 2 s and 100 Pa of each co-reactant for 10 s. optB88-vdW is close kin to rev-vdW-DF2, and RPBE has no dispersion, which can give a molecule a false barrier to landing. The model has only the film's own surface and buries free carbon only where a quantity says so, so it can miss the decomposition that ends a real window. It assumes that by-products never return, so that an uphill cycle can run, that a dose of Si or B limits itself, and that just one layer of a compound film can react in a cycle, and mixes freely. It also assumes that H and a co-reactant's own species don't crowd the precursor's, though in DFT's layers they do. Many windows rest on that, so a note gives rev-vdW-DF2's value with shared crowding where it differs. Each cycle has its own list of steps, whose choice can change a carbon-bearing precursor's growth hundreds of times, and decide whether there is any. A full layer can jam, since a step's products need their whole size in it, which can give a false lack of growth. Growth can be very sensitive to those sizes: making one residue 7% smaller cut one cycle's a hundredfold, and giving fragments that differ only in H their own sizes, in place of one, moved some onsets by over 200 K, in several functionals alike. Growth counts as the film's where it's near its composition, the precursor doesn't go on depositing with its residues, and no one foreign solid stays favoured, with over one atom a nm² of its foreign elements on the face, through all the doses (in unlimited growth, the precursor's) of the last cycle, or of most of the last ones where they swing. One usually is after some dose, so a real film may be impure. Growth doesn't count as self-limited where a longer dose of the precursor, or of a co-reactant with Al or Zn, was found to raise the deposit steeply, to several layers. All four functionals put every checked deposition from a halide, a carbonyl or RuO4 too far uphill, by about half of its enthalpy's mean size, so a lack of growth, or etching, may be false even where they agree. This model missed our pass mark against published processes (70% of each outcome right, and temperatures within 50 K, better than guessing their median and 75% in order). So did an earlier version, whose cases guided its changes. It ran at its own doses, on flat faces, and is fitted to no case, but wasn't built blind to any. Growth counted, self-limited or not, at any temperature that the paper tried, unless one foreign solid stayed favoured. The figures are rev-vdW-DF2's. Its new cases are too few for a pass. Of 6 processes that grew the metal, it grew it in 3, but all of those are just old cases with one more dose. In 6 that grew an oxide or a nitride, it grew no metal, but nothing else either. For 7 precursors, its temperatures of decomposition were a mean 219 K from the published ones (42% of the absolute temperature; +162 K with its sign), or 120 K (23%; +40 K) if their carbon can become graphite, against 85 K for guessing their median. Many of the published ones are only upper bounds, and one is disputed. On the old cases, which are no test of the changes, it grew the metal in 19 of the 24 that did (RPBE in 4, and rev-vdW-DF2 in 2 if every adsorbate crowds every other), and wrongly in 3 of the 11 that didn't. It was off by 78 K (16%; +58 K) in 18 lowest reported temperatures of growth, against 47 K for guessing, and by 267 K (50%; +255 K) in 8 of decomposition, or 126 K (24%; +37 K) with graphite, against 86 K. Temperatures outside 50 to 650 °C count as those ends, and without graphite 9 of the 15 precursors didn't decompose below 650 °C. Most of the processes that grew the metal burn the ligands of Ru, Rh or Ir, and none confirms the model's growth from a chloride, or of a silicide or an aluminide. The model also missed our pass mark on published processes for Co, Cu, Ni, Pt, W and four nitrides, with no silicide or aluminide among them. They were listed beforehand, but the model was then changed after runs on closely related cycles, and a few weren't calculated. In rev-vdW-DF2 it grew the metal in 13 of 15 that did (7 if every adsorbate crowds every other, and 4 in RPBE), though two of those were only a Cu precursor's own decomposition. The count stayed at 13 until more of nitrogen's steps were added, which made it 14, but that came after these results had been seen, so the gain is no test. It grew the metal in just 2 of 12 more that had been set aside as poorer tests. It grew a conducting nitride in 2 of 10 that did, and only from 450 °C. Of 28 that gave an oxide, another nitride or nothing, it wrongly grew the conductor in 11 (4 with that crowding), and nothing in 14. With O₂ or O₃ as the only co-reactant, all 12 processes of Co, Cu, Ni and W really gave oxides, but it gave the metal in 7. It was off by a mean 122 K (23% of the absolute temperature; +89 K with its sign) in 11 lowest reported temperatures of growth, most of all on the nitrides, against 79 K for guessing their median. In 11 temperatures of decomposition, many only bounds and none on Cu or Ni, it was off by 264 K (51%; +264 K), or 135 K (26%; +84 K) with graphite, against 66 K. Those figures count as 650 °C the 2 that didn't grow below that, and the 7 that didn't decompose (1 with graphite)."], "members": [{"member": "Rh(100)", "note": "No temperature can be given in RPBE. The precursor's carbon has no sink in the model's main runs, so any that stays shuts the face, and limits the growth by assumption. A lack of deposition by the precursor alone, or a window's upper end, is therefore no sign that it's stable. In the other limit, if its carbon can also become graphite with no barrier, which may be too easy, the precursor alone first goes on depositing at 275 °C in rev-vdW-DF2. Only bare C atoms and chains become graphite, so any other fragments can jam the face, and delay that by over 100 K.", "rev-vdW-DF2": 548.0, "r²SCAN+rVV10": 573.0, "optB88-vdW": 548.0}, {"member": "Rh(111)", "note": "No temperature can be given in RPBE. The precursor's carbon has no sink in the model's main runs, so any that stays shuts the face, and limits the growth by assumption. A lack of deposition by the precursor alone, or a window's upper end, is therefore no sign that it's stable. In the other limit, if its carbon can also become graphite with no barrier, which may be too easy, the precursor alone first goes on depositing at 375 °C in rev-vdW-DF2. Only bare C atoms and chains become graphite, so any other fragments can jam the face, and delay that by over 100 K.", "rev-vdW-DF2": 648.0, "r²SCAN+rVV10": 673.0, "optB88-vdW": 648.0}, {"member": "Rh(211)", "note": "No temperature can be given in RPBE. Perhaps lower in optB88-vdW. With shared crowding, 323 K. At 475 °C in optB88-vdW the deposit rises in step with the precursor's dose, though the precursor alone deposits almost nothing. That run has only the shared steps, and may crowd the precursor's own O, N or Si differently, so either result may be false. In the model all sites are alike, and each fragment and top has the best place that was found, so on this face every site can act as the step's edge, and the terraces have no paths of their own. As the precursor lands, a ligand already lets go of much of its hold on the metal, so its binding includes that, and its first barriers aren't those of the whole molecule. Whether a search finds such a form is partly chance, and can make similar precursors' binding differ by over 2 eV. The precursor's carbon has no sink in the model's main runs, so any that stays shuts the face, and limits the growth by assumption. A lack of deposition by the precursor alone, or a window's upper end, is therefore no sign that it's stable. In the other limit, if its carbon can also become graphite with no barrier, which may be too easy, the precursor alone first goes on depositing at 100 °C in rev-vdW-DF2. Only bare C atoms and chains become graphite, so any other fragments can jam the face, and delay that by over 100 K.", "rev-vdW-DF2": 373.0, "r²SCAN+rVV10": 548.0, "optB88-vdW": 323.0}], "agreement": {"margin": 25.0, "all methods": {"on_each_member's_sign": {"agree": 3, "disagree": 0}, "on_each_pair's_order": {"agree": 2, "disagree": 0, "too_close_to_tell": 1}}, "r²SCAN+rVV10 against rev-vdW-DF2": {"on_each_member's_sign": {"agree": 3, "disagree": 0}, "on_each_pair's_order": {"agree": 2, "disagree": 0, "too_close_to_tell": 1}, "mean_difference": 75.0, "mean_absolute_difference_as_percent_of_the_mean_size": 14.3, "mean_absolute_difference_in_changes_between_members_as_percent_of_their_mean_size": 54.5}, "optB88-vdW against rev-vdW-DF2": {"on_each_member's_sign": {"agree": 3, "disagree": 0}, "on_each_pair's_order": {"agree": 3, "disagree": 0}, "mean_difference": -16.7, "mean_absolute_difference_as_percent_of_the_mean_size": 3.2, "mean_absolute_difference_in_changes_between_members_as_percent_of_their_mean_size": 18.2}}}, {"quantity": "the width of the film's window of self-limited growth up to 400 °C, in K (25 for each temperature in it)", "methods_and_checks": ["Our own mean-field simulations of thermal ALD on one face of the film, every 25 °C from 50 to 650 °C, with rate constants from plane-wave DFT: rev-vdW-DF2's structures and vibrations, and each functional's single points. Doses are 10 Pa of the precursor for 2 s and 100 Pa of each co-reactant for 10 s. optB88-vdW is close kin to rev-vdW-DF2, and RPBE has no dispersion, which can give a molecule a false barrier to landing. The model has only the film's own surface and buries free carbon only where a quantity says so, so it can miss the decomposition that ends a real window. It assumes that by-products never return, so that an uphill cycle can run, that a dose of Si or B limits itself, and that just one layer of a compound film can react in a cycle, and mixes freely. It also assumes that H and a co-reactant's own species don't crowd the precursor's, though in DFT's layers they do. Many windows rest on that, so a note gives rev-vdW-DF2's value with shared crowding where it differs. Each cycle has its own list of steps, whose choice can change a carbon-bearing precursor's growth hundreds of times, and decide whether there is any. A full layer can jam, since a step's products need their whole size in it, which can give a false lack of growth. Growth can be very sensitive to those sizes: making one residue 7% smaller cut one cycle's a hundredfold, and giving fragments that differ only in H their own sizes, in place of one, moved some onsets by over 200 K, in several functionals alike. Growth counts as the film's where it's near its composition, the precursor doesn't go on depositing with its residues, and no one foreign solid stays favoured, with over one atom a nm² of its foreign elements on the face, through all the doses (in unlimited growth, the precursor's) of the last cycle, or of most of the last ones where they swing. One usually is after some dose, so a real film may be impure. Growth doesn't count as self-limited where a longer dose of the precursor, or of a co-reactant with Al or Zn, was found to raise the deposit steeply, to several layers. All four functionals put every checked deposition from a halide, a carbonyl or RuO4 too far uphill, by about half of its enthalpy's mean size, so a lack of growth, or etching, may be false even where they agree. This model missed our pass mark against published processes (70% of each outcome right, and temperatures within 50 K, better than guessing their median and 75% in order). So did an earlier version, whose cases guided its changes. It ran at its own doses, on flat faces, and is fitted to no case, but wasn't built blind to any. Growth counted, self-limited or not, at any temperature that the paper tried, unless one foreign solid stayed favoured. The figures are rev-vdW-DF2's. Its new cases are too few for a pass. Of 6 processes that grew the metal, it grew it in 3, but all of those are just old cases with one more dose. In 6 that grew an oxide or a nitride, it grew no metal, but nothing else either. For 7 precursors, its temperatures of decomposition were a mean 219 K from the published ones (42% of the absolute temperature; +162 K with its sign), or 120 K (23%; +40 K) if their carbon can become graphite, against 85 K for guessing their median. Many of the published ones are only upper bounds, and one is disputed. On the old cases, which are no test of the changes, it grew the metal in 19 of the 24 that did (RPBE in 4, and rev-vdW-DF2 in 2 if every adsorbate crowds every other), and wrongly in 3 of the 11 that didn't. It was off by 78 K (16%; +58 K) in 18 lowest reported temperatures of growth, against 47 K for guessing, and by 267 K (50%; +255 K) in 8 of decomposition, or 126 K (24%; +37 K) with graphite, against 86 K. Temperatures outside 50 to 650 °C count as those ends, and without graphite 9 of the 15 precursors didn't decompose below 650 °C. Most of the processes that grew the metal burn the ligands of Ru, Rh or Ir, and none confirms the model's growth from a chloride, or of a silicide or an aluminide. The model also missed our pass mark on published processes for Co, Cu, Ni, Pt, W and four nitrides, with no silicide or aluminide among them. They were listed beforehand, but the model was then changed after runs on closely related cycles, and a few weren't calculated. In rev-vdW-DF2 it grew the metal in 13 of 15 that did (7 if every adsorbate crowds every other, and 4 in RPBE), though two of those were only a Cu precursor's own decomposition. The count stayed at 13 until more of nitrogen's steps were added, which made it 14, but that came after these results had been seen, so the gain is no test. It grew the metal in just 2 of 12 more that had been set aside as poorer tests. It grew a conducting nitride in 2 of 10 that did, and only from 450 °C. Of 28 that gave an oxide, another nitride or nothing, it wrongly grew the conductor in 11 (4 with that crowding), and nothing in 14. With O₂ or O₃ as the only co-reactant, all 12 processes of Co, Cu, Ni and W really gave oxides, but it gave the metal in 7. It was off by a mean 122 K (23% of the absolute temperature; +89 K with its sign) in 11 lowest reported temperatures of growth, most of all on the nitrides, against 79 K for guessing their median. In 11 temperatures of decomposition, many only bounds and none on Cu or Ni, it was off by 264 K (51%; +264 K), or 135 K (26%; +84 K) with graphite, against 66 K. Those figures count as 650 °C the 2 that didn't grow below that, and the 7 that didn't decompose (1 with graphite)."], "members": [{"member": "Rh(100)", "note": "With shared crowding, 0 K. The precursor's own deposition leaves 0 K of rev-vdW-DF2's window if its carbon can also become graphite with no barrier. At 400 °C, in most or all of the last cycles, rev-vdW-DF2 favours solid C after Rh(MeCp)(chd), by 0.65 eV an atom. The model keeps such atoms on top, for another dose to remove, so a real film may be less pure, or that solid. The precursor's carbon has no sink in the model's main runs, so any that stays shuts the face, and limits the growth by assumption. A lack of deposition by the precursor alone, or a window's upper end, is therefore no sign that it's stable. In the other limit, if its carbon can also become graphite with no barrier, which may be too easy, the precursor alone first goes on depositing at 275 °C in rev-vdW-DF2. Only bare C atoms and chains become graphite, so any other fragments can jam the face, and delay that by over 100 K. At 375 to 400 °C in rev-vdW-DF2; 400 to 425 °C in optB88-vdW the cycles don't settle, but swing, and their mean is given. Such swings need the model's uniform layer, and may not be real.", "rev-vdW-DF2": 50.0, "r²SCAN+rVV10": 0.0, "optB88-vdW": 0.0, "RPBE": 0.0}, {"member": "Rh(111)", "note": "With shared crowding, 0 K. The precursor's own deposition leaves 50 K of rev-vdW-DF2's window if its carbon can also become graphite with no barrier. At 375 °C rev-vdW-DF2 favours solid C after Rh(MeCp)(chd), by 0.92 eV an atom. The model keeps such atoms on top, for another dose to remove, so a real film may be less pure, or that solid. The precursor's carbon has no sink in the model's main runs, so any that stays shuts the face, and limits the growth by assumption. A lack of deposition by the precursor alone, or a window's upper end, is therefore no sign that it's stable. In the other limit, if its carbon can also become graphite with no barrier, which may be too easy, the precursor alone first goes on depositing at 375 °C in rev-vdW-DF2. Only bare C atoms and chains become graphite, so any other fragments can jam the face, and delay that by over 100 K.", "rev-vdW-DF2": 100.0, "r²SCAN+rVV10": 75.0, "optB88-vdW": 75.0, "RPBE": 0.0}, {"member": "Rh(211)", "note": "With shared crowding, 0 K. The precursor's own deposition leaves 0 K of rev-vdW-DF2's window if its carbon can also become graphite with no barrier. At 375 °C rev-vdW-DF2 favours solid C after Rh(MeCp)(chd), by 0.83 eV an atom. The model keeps such atoms on top, for another dose to remove, so a real film may be less pure, or that solid. At 475 °C in optB88-vdW the deposit rises in step with the precursor's dose, though the precursor alone deposits almost nothing. That run has only the shared steps, and may crowd the precursor's own O, N or Si differently, so either result may be false. In the model all sites are alike, and each fragment and top has the best place that was found, so on this face every site can act as the step's edge, and the terraces have no paths of their own. As the precursor lands, a ligand already lets go of much of its hold on the metal, so its binding includes that, and its first barriers aren't those of the whole molecule. Whether a search finds such a form is partly chance, and can make similar precursors' binding differ by over 2 eV. The precursor's carbon has no sink in the model's main runs, so any that stays shuts the face, and limits the growth by assumption. A lack of deposition by the precursor alone, or a window's upper end, is therefore no sign that it's stable. In the other limit, if its carbon can also become graphite with no barrier, which may be too easy, the precursor alone first goes on depositing at 100 °C in rev-vdW-DF2. Only bare C atoms and chains become graphite, so any other fragments can jam the face, and delay that by over 100 K. Growth counts as self-limited at 300 to 600 °C in rev-vdW-DF2; 125, 275 and 500 to 550 °C in optB88-vdW, though it's unlimited at a lower temperature. Only thresholds tell the two apart, so it may still rise in step with the dose. ", "rev-vdW-DF2": 75.0, "r²SCAN+rVV10": 50.0, "optB88-vdW": 0.0, "RPBE": 0.0}], "agreement": {"margin": 25.0, "all methods but RPBE": {"on_each_member's_sign": {"agree": 1, "disagree": 0, "too_close_to_tell": 2}, "on_each_pair's_order": {"agree": 1, "disagree": 0, "too_close_to_tell": 2}}, "all methods": {"on_each_member's_sign": {"agree": 0, "disagree": 0, "too_close_to_tell": 3}, "on_each_pair's_order": {"agree": 0, "disagree": 0, "too_close_to_tell": 3}}, "r²SCAN+rVV10 against rev-vdW-DF2": {"on_each_member's_sign": {"agree": 2, "disagree": 0, "too_close_to_tell": 1}, "on_each_pair's_order": {"agree": 1, "disagree": 0, "too_close_to_tell": 2}, "mean_difference": -33.3, "mean_absolute_difference_as_percent_of_the_mean_size": 44.4, "mean_absolute_difference_in_changes_between_members_as_percent_of_their_mean_size": 50.0}, "optB88-vdW against rev-vdW-DF2": {"on_each_member's_sign": {"agree": 1, "disagree": 0, "too_close_to_tell": 2}, "on_each_pair's_order": {"agree": 1, "disagree": 0, "too_close_to_tell": 2}, "mean_difference": -50.0, "mean_absolute_difference_as_percent_of_the_mean_size": 66.7, "mean_absolute_difference_in_changes_between_members_as_percent_of_their_mean_size": 100.0}, "RPBE against rev-vdW-DF2": {"on_each_member's_sign": {"agree": 0, "disagree": 0, "too_close_to_tell": 3}, "on_each_pair's_order": {"agree": 0, "disagree": 0, "too_close_to_tell": 3}, "mean_difference": -75.0, "mean_absolute_difference_as_percent_of_the_mean_size": 100.0, "mean_absolute_difference_in_changes_between_members_as_percent_of_their_mean_size": 100.0}}}]}